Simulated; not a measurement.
{"property": "migration barrier, by several methods", "host": "GaSb", "host_structure": "zinc-blende", "defect": "interstitial In", "charge": 1, "unpaired_electrons": 0, "definition": "The highest point of the lowest path that was found on which the guest can travel without end in at least one direction, counted from the defect's lowest form (a form is a relaxed local minimum), at a fixed charge and spin. As for diffusion in equilibrium, the path needn't pass through that form, though a guest that starts there has to get out of it first. The guest may take a host atom's site while that atom stays beside it (within 3.3 Å for the lowest form, unless the path has a lower one, and about 4.7 Å on the way, or 0.3 Å more in the larger cell). It leaves out the energy to form the defect, and any trapping at others. That path is r²SCAN's, for travel in all three dimensions. A rough first look in r²SCAN tried the charges +3 and +1, and set aside +3, for which it had no lowest form that held its carriers. This one was taken as the only one left. It needn't be the stable one at a given Fermi level.", "in_every_method": "The structures are r²SCAN's, in fixed supercells on the host's r²SCAN lattice, and the other methods' values are at those. A method shares the doubts of those that it builds on. There is no zero-point, thermal or spin–orbit term, and the two functionals have no added dispersion term. The values are for supercells with no spin polarisation, and a state with opposite moments on two parts of the defect can be lower. A charged cell has a uniform background, and no correction, which would nearly cancel in a barrier.", "check_against_measurements": "The measured barriers were of guests and vacancies, mostly in silicon, all under 2.1 eV, and none of a halogen. RPA+ and CCSD(T) came no nearer than r²SCAN. The search can miss a lower form or path, which no later method would mend, and a measured barrier can include trapping or be along a harder direction.", "methods": [{"method": "r²SCAN", "program": "dft", "how": "Plane-wave PAW DFT, on the host's r²SCAN lattice, with the supercell fixed and all atoms free. Forms were relaxed from many starts and joined by climbing-image elastic bands, in r²SCAN at 420 eV, in 64 sites with 2×2×2 k-points. The search then went on from its low forms and hops in 128 sites with one mean-value k-point. In all it took 85 relaxations and 45 bands in r²SCAN. r²SCAN's barrier is from single points on the deciding structures, at 520 eV with 2×2×2 k-points. Those runs were made earlier, and aren't among the times below.", "known_error": "It missed 20 measured barriers in covalent semiconductors by 0.11 eV on average (at worst 0.75 too low).", "barrier_eV": 1.41}, {"method": "HSE06", "program": "dft", "how": "r²SCAN's value, plus the change from r²SCAN to HSE06 in self-consistent single points, in 64 sites at 520 eV with 2×2×2 k-points.", "known_error": "It missed 20 measured barriers in covalent semiconductors by 0.14 eV on average (at worst 0.76 too low).", "barrier_eV": 1.49}, {"method": "RPA+ on r²SCAN's orbitals", "program": "dft", "how": "r²SCAN's value, plus the change from r²SCAN to exact exchange with random-phase correlation and a local short-range correction, evaluated once on r²SCAN's orbitals. That is for the whole cell of 64 sites at 500 eV, without the cores' correlation, at the one k-point (½, ½, 0).", "known_error": "It missed 19 measured barriers in covalent semiconductors by 0.11 eV on average (at worst 0.78 too low). Another k-point moved its change by up to 0.24 eV in a test with a small gap, and by 0.03 or less in four others.", "doubts": ["Some of these results are doubtful; see the notes after them."], "barrier_eV": 1.35, "each_run_with_its_scf": ["42.4 minutes on 32 vCPUs, with 29 GiB", "92.9 minutes on 32 vCPUs, with 29 GiB"], "notes_on_the_results": {"doubts": ["r²SCAN's gap at that k-point is only 0.25 eV in one structure, and the RPA is unsure at small gaps."]}}, {"method": "RPA+ on HSE06's orbitals", "program": "dft", "how": "HSE06's value, plus the change from HSE06 to exact exchange with random-phase correlation and a local short-range correction, evaluated once on HSE06's orbitals. That is for the whole cell of 64 sites at 500 eV, without the cores' correlation, at the one k-point (½, ½, 0).", "known_error": "It missed 20 measured barriers in covalent semiconductors by 0.11 eV on average (at worst 0.77 too low). Other k-points moved its change by up to 0.05 eV in five hops in Si and Ge.", "doubts": ["Some of these results are doubtful; see the notes after them."], "barrier_eV": 1.38, "each_run_with_its_scf": ["51.9 minutes on 32 vCPUs, with 38 GiB", "58.4 minutes on 32 vCPUs, with 38 GiB"], "notes_on_the_results": {"doubts": ["HSE06's gap at that k-point is only 0.45 eV in one structure, and the RPA is unsure at small gaps."]}}, {"method": "CCSD(T) embedded in RPA+", "program": "dft", "how": "The value in RPA+ on HSE06's orbitals, plus the change when coupled cluster with singles, doubles and perturbative triples replaces it for a region around the defect, in the same cell and at the same k-point. It keeps about 8 to 11 virtual natural orbitals for each occupied one, with an MP2 correction for more. The rest of the crystal stays in RPA+.", "known_error": "It missed 20 measured barriers in covalent semiconductors by 0.11 eV on average (at worst 0.73 too low). A larger region or more virtual orbitals moved it by up to 0.03 eV in five simple closed-shell hops.", "why_null": "It wasn't run, since a region of whole shells, with all the nearest neighbours of the atoms that change, would have over about 48 occupied orbitals, the limit that was set for these machines' memory.", "barrier_eV": null}], "structures": {"about": "r²SCAN's places in the smaller cell, in Å, of the atoms near the change, at the minimum and then at the saddle, where like atoms are paired by nearness. The saddle needn't lie beside the minimum, so the arrows needn't show a single hop, and an atom's periodic image may be nearer to the guest than the place that is shown.", "unit_cell_ang": [[6.132, 0.0, 0.0], [0.0, 6.132, 0.0], [0.0, 0.0, 6.132]], "supercell_ang": [[0.0, 0.0, 12.265], [12.265, 0.0, 0.0], [0.0, 12.265, 0.0]], "atoms": ["In 0.00 0.00 0.00 → 1.02 -1.02 -1.01", "Ga -1.66 -1.65 1.67 → -1.03 -0.95 1.03", "Sb -1.71 1.52 1.71 → -1.65 1.52 1.66", "Sb 1.58 1.59 -1.58 → 1.55 1.66 -1.54", "Ga -0.06 -3.26 3.27 → -0.14 -3.28 3.30", "Ga -3.26 -0.05 3.26 → -3.19 -0.03 3.19", "Ga -3.26 -3.26 0.06 → -3.29 -3.28 0.15", "Sb -1.71 -1.71 -1.51 → -1.81 -1.82 -1.51", "Sb 1.52 -1.71 1.71 → 1.51 -1.82 1.82", "Ga 3.01 -0.12 -3.00 → 3.06 0.05 -3.06", "Sb -1.65 -1.64 4.77 → -1.66 -1.62 4.71", "Sb -1.65 -4.76 1.65 → -1.65 -4.73 1.66", "Sb -4.77 -1.65 1.65 → -4.70 -1.62 1.67", "Ga 2.99 -3.21 0.10 → 3.03 -3.27 0.15", "Ga -0.10 -3.21 -2.98 → -0.13 -3.27 -3.03"]}, "run_times": ["r²SCAN single point, in the DFT code, 2 runs (65 atoms): 35 to 37 s each on 16 vCPUs (AMD EPYC).", "HSE06 single point, in the DFT code, 2 runs (65 atoms): 250 to 263 s each on 16 vCPUs (AMD EPYC).", "RPA+ single point on r²SCAN's orbitals, in the DFT code, 2 runs (65 atoms): 2,546 to 5,573 s each on 32 vCPUs (AMD EPYC, Intel Xeon).", "RPA+ single point on HSE06's orbitals, in the DFT code, 2 runs (65 atoms): 3,113 to 3,506 s each on 32 vCPUs (AMD EPYC)."]}